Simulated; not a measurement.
{"formula": "BaAl2Sn2", "space_group": "Pnma", "property": "plasma frequency and Fermi velocity", "method": {"name": "r²SCAN", "program": "The DFT code and BoltzTraP2 26.3.1", "known_error": "In our tests on 28 metals, its plasma frequencies missed the measured ones by 13% in the median and were mostly too high, most of all in the magnets Fe and FeSn, at 1.7 and 2.6 times the measured."}, "notes": ["BoltzTraP2 interpolated the bands from 450 irreducible k-points. The sums over the Fermi surface are at 300 K, without spin–orbit coupling. The plasma frequency is Drude's, unscreened. All electrons are taken to have one mean free path λ, which isn't calculated. Correlations that make electrons heavier are left out."], "caution": "The crystal's structure or ground state is in some doubt; see the notes after the results.", "values": {"plasma_frequency_eV": 1.75, "rms_fermi_velocity_1e5_m_per_s": 5.01, "resistivity_times_mean_free_path_1e-16_ohm_m2": 85.0, "lowest_plasma_frequency_eV": 1.16, "highest_plasma_frequency_eV": 2.43, "resistivity_times_mean_free_path_along_best_axis_1e-16_ohm_m2": 47.3, "resistivity_times_mean_free_path_along_worst_axis_1e-16_ohm_m2": 159}, "structure": {"cell": {"a": 10.734, "b": 4.608, "c": 11.762}, "sites": [["Ba", "4c", 0.2456, 0.25, 0.1762], ["Al", "4c", 0.0445, 0.25, 0.8758], ["Al", "4c", 0.101, 0.25, 0.454], ["Sn", "4c", 0.3568, 0.25, 0.4601], ["Sn", "4c", 0.471, 0.25, 0.8438]], "relaxed_in": "r²SCAN", "starting_structure": "a guess, made by putting other elements into another crystal's structure, and relaxing or resizing it with learned potentials"}, "ground_state": {"method": "r²SCAN", "program": "dft", "energy_above_hull_meV_per_atom": 33, "magnetic_order": "none"}, "notes_on_the_results": {"notes": ["The plasma frequency is 2.43 eV along b, 1.37 along a and 1.16 along c, with a root mean square of 1.75. On their own k-mesh, these sums have 0.13 states per eV and atom at the Fermi level.", "The resistivity times λ is 47.3 × 10⁻¹⁶ Ω m² along b, 127 along a and 159 along c, with a harmonic mean of 85.0.", "The remaining notes are on the crystal's structure and ground state.", "Learned potentials relaxed some other structures of this formula and put them higher, and DFT didn't calculate them, so one may still be lower."]}, "run_times": {"this_property": ["r²SCAN single point with band energies, 7 runs (20 atoms, 84 k-points): from 18 s (bands at 32 k-points) to 98 s (bands at 450 k-points) on 16 vCPUs (Intel Xeon), summing to 7.1 min.", "BoltzTraP2, band interpolation and Boltzmann transport, 4 runs (20 atoms): from 2 s (7 bands, 32 irreducible k-points) to 4 s (8 bands, 450 irreducible k-points) on 4 vCPUs (AMD EPYC), summing to 11 s.", "Together these used 1.9 vCPU-hours."]}}